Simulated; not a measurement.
{"property": "migration barrier, by several methods", "host": "AlAs", "host_structure": "zinc-blende", "defect": "interstitial Sb", "charge": 1, "unpaired_electrons": 0, "definition": "The highest point of the lowest path that was found on which the guest can travel without end in at least one direction, counted from the defect's lowest form (a form is a relaxed local minimum), at a fixed charge and spin. As for diffusion in equilibrium, the path needn't pass through that form, though a guest that starts there has to get out of it first. The guest may take a host atom's site while that atom stays beside it (within 3.3 Å for the lowest form, unless the path has a lower one, and about 4.7 Å on the way, or 0.3 Å more in the larger cell). It leaves out the energy to form the defect, and any trapping at others. That path is r²SCAN's, for travel in all three dimensions. A rough first look in r²SCAN tried the charges +3, +1, 0 and −1. This one was taken as the lowest of those over part of the gap. It needn't be the stable one at a given Fermi level.", "in_every_method": "The structures are r²SCAN's, in fixed supercells on the host's r²SCAN lattice, and the other methods' values are at those. A method shares the doubts of those that it builds on. There is no zero-point, thermal or spin–orbit term, and the two functionals have no added dispersion term. The values are for supercells with no spin polarisation, and a state with opposite moments on two parts of the defect can be lower. A charged cell has a uniform background, and no correction, which would nearly cancel in a barrier.", "check_against_measurements": "The measured barriers were of guests and vacancies, mostly in silicon, all under 2.1 eV, and none of a halogen. RPA+ and CCSD(T) came no nearer than r²SCAN. The search can miss a lower form or path, which no later method would mend, and a measured barrier can include trapping or be along a harder direction.", "methods": [{"method": "r²SCAN", "program": "dft", "how": "Plane-wave PAW DFT, on the host's r²SCAN lattice, with the supercell fixed and all atoms free. Forms were relaxed from many starts and joined by climbing-image elastic bands, in r²SCAN at 420 eV, in 64 sites with 2×2×2 k-points. The search then went on from its low forms and hops in 216 sites with one mean-value k-point. In all it took 101 relaxations and 72 bands in r²SCAN. r²SCAN's barrier is from single points on the deciding structures, at 520 eV with 2×2×2 k-points. Those runs were made earlier, and aren't among the times below.", "known_error": "It missed 20 measured barriers in covalent semiconductors by 0.11 eV on average (at worst 0.75 too low).", "barrier_eV": 0.94}, {"method": "HSE06", "program": "dft", "how": "r²SCAN's value, plus the change from r²SCAN to HSE06 in self-consistent single points, in 64 sites at 520 eV with 2×2×2 k-points.", "known_error": "It missed 20 measured barriers in covalent semiconductors by 0.14 eV on average (at worst 0.76 too low).", "barrier_eV": 1.02}, {"method": "RPA+ on r²SCAN's orbitals", "program": "dft", "how": "r²SCAN's value, plus the change from r²SCAN to exact exchange with random-phase correlation and a local short-range correction, evaluated once on r²SCAN's orbitals. That is for the whole cell of 64 sites at 500 eV, without the cores' correlation, at the one k-point (½, ½, ½).", "known_error": "It missed 19 measured barriers in covalent semiconductors by 0.11 eV on average (at worst 0.78 too low). Another k-point moved its change by up to 0.24 eV in a test with a small gap, and by 0.03 or less in four others.", "doubts": ["Some of these results are doubtful; see the notes after them."], "barrier_eV": 1.02, "each_run_with_its_scf": ["19.4 minutes on 32 vCPUs, with 19 GiB", "14.8 minutes on 32 vCPUs, with 19 GiB"], "notes_on_the_results": {"doubts": ["r²SCAN's gap at that k-point is only 0.28 eV in one structure, and the RPA is unsure at small gaps."]}}, {"method": "RPA+ on HSE06's orbitals", "program": "dft", "how": "HSE06's value, plus the change from HSE06 to exact exchange with random-phase correlation and a local short-range correction, evaluated once on HSE06's orbitals. That is for the whole cell of 64 sites at 500 eV, without the cores' correlation, at the one k-point (½, ½, 0).", "known_error": "It missed 20 measured barriers in covalent semiconductors by 0.11 eV on average (at worst 0.77 too low). Other k-points moved its change by up to 0.05 eV in five hops in Si and Ge.", "barrier_eV": 1.01, "each_run_with_its_scf": ["14.0 minutes on 32 vCPUs, with 25 GiB", "37.1 minutes on 32 vCPUs, with 25 GiB"]}, {"method": "CCSD(T) embedded in RPA+", "program": "dft", "how": "The value in RPA+ on HSE06's orbitals, plus the change when coupled cluster with singles, doubles and perturbative triples replaces it for 50 electrons on and around 1 Sb, 2 As and 6 Al, in the same cell and at the same k-point. It keeps about 8 to 11 virtual natural orbitals for each occupied one, with an MP2 correction for more. The rest of the crystal stays in RPA+.", "known_error": "It missed 20 measured barriers in covalent semiconductors by 0.11 eV on average (at worst 0.73 too low). A larger region or more virtual orbitals moved it by up to 0.03 eV in five simple closed-shell hops.", "barrier_eV": 1.02, "each_run_with_its_scf_and_rpa": ["41.4 minutes on 32 vCPUs, with 40 GiB", "65.8 minutes on 32 vCPUs, with 39 GiB"]}], "warnings_in_those_runs": {"correlation_precision": "With these settings, the correlated method runs partly below double precision."}, "structures": {"about": "r²SCAN's places in the smaller cell, in Å, of the atoms near the change, at the minimum and then at the saddle, where like atoms are paired by nearness. The saddle needn't lie beside the minimum, so the arrows needn't show a single hop, and an atom's periodic image may be nearer to the guest than the place that is shown. A star marks CCSD(T)'s region.", "unit_cell_ang": [[5.678, 0.0, 0.0], [0.0, 5.678, 0.0], [0.0, 0.0, 5.678]], "supercell_ang": [[0.0, -11.356, 0.0], [-11.356, 0.0, 0.0], [0.0, 0.0, -11.356]], "atoms": ["Sb* 0.00 0.00 0.00 → 0.13 -0.19 -0.04", "As* -2.46 0.95 -0.38 → -1.74 1.68 0.50", "Al* -1.37 1.19 -2.38 → -1.44 1.39 -1.88", "As* -3.13 3.13 0.32 → -3.43 3.37 0.03", "Al* 1.49 1.58 1.45 → 1.47 1.53 1.47", "Al* 1.41 -1.51 -1.70 → 1.52 -1.59 -1.77", "Al* -1.57 -1.53 1.47 → -1.60 -1.53 1.47", "Al* -4.43 1.41 1.52 → -4.30 1.39 1.34", "Al* -1.39 4.35 1.46 → -1.46 4.24 1.34", "Al -4.28 -1.39 -1.51 → -4.32 -1.43 -1.50", "As -2.94 -0.03 2.86 → -2.96 -0.04 2.88", "As -0.04 2.86 2.82 → -0.02 2.90 2.87", "As -2.99 -0.28 -3.34 → -2.95 -0.06 -3.03"]}, "run_times": ["r²SCAN single point, in the DFT code, 2 runs (65 atoms): 12 to 18 s each on 16 vCPUs (AMD EPYC).", "HSE06 single point, in the DFT code, 2 runs (65 atoms): 77 to 103 s each on 16 vCPUs (AMD EPYC).", "RPA+ single point on r²SCAN's orbitals, in the DFT code, 4 runs (65 atoms): 888 to 1,616 s each on 32 vCPUs (AMD EPYC, Intel Xeon).", "RPA+ single point on HSE06's orbitals, in the DFT code, 2 runs (65 atoms): 842 to 2,227 s each on 32 vCPUs (AMD EPYC, Intel Xeon).", "CCSD(T) within RPA+ single point on HSE06's orbitals, in the DFT code, 2 runs (65 atoms): 2,485 to 3,951 s each on 32 vCPUs (AMD EPYC, Intel Xeon)."]}